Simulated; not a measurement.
{"formula": "ScTa6Cl18", "space_group": "R-3", "property": "orbital make-up of the electronic states", "method": {"name": "r²SCAN, with Löwdin's projections of the states", "program": "our DFT code", "known_error": "In our tests on 61 crystals, our DFT code and VASP agreed within 0.05 eV on a centre and 1 point on a share nine times in ten, but another choice of orbitals often changes a share by 10 to 60% of itself, and typically moves a centre by 0.1 eV, or by 0.3 for an early metal's d and 0.7 for a metal's p."}, "notes": ["Our DFT code projects the states on free atoms' orbitals, made orthogonal by Löwdin's method, and our own script averages over energy, so counts and shares are approximate.", "A shell's centre is the mean energy of the middle 80% of its filled states, over all its element's atoms, and its marks are the means around their 10% and 90% points. Its count includes its share of the bonds, so a formally empty shell has one too.", "Energies are from the valence-band top, and states are counted down to −17 eV. A shell may have gaps between its marks, so its centre is a mean and needn't be a level. Weight in a distant band can pull a mark far out, and the centre too.", "The shares of the highest filled and the lowest empty state are means over any states that are degenerate with them. Those within 0.3 eV can differ, since a flatter band nearby can outweigh that state.", "The rest of the states lies in shells that aren't named, such as most elements' outer s, or in no orbital, as between the atoms. Most metals' empty p shells aren't projected on, so their neighbours' counts and shares take in part of that weight.", "The d shell of Sc is wide enough to take in part of the neighbours' states, so its weight in the filled states can be too high.", "These states are calculated without spin–orbit coupling, which would split Ta 5d.", "The remaining notes are on the crystal's structure and ground state.", "r²SCAN can choose the wrong magnetic order, or give one to a crystal that really has none."], "caution": "The crystal's structure or ground state is in some doubt; see the notes after the results.", "structure": {"cell": {"a": 9.303, "c": 25.008}, "sites": [["Sc", "3a", 0, 0, 0], ["Ta", "18f", 0.0471, 0.1994, 0.5476], ["Cl", "18f", 0.0173, 0.2292, 0.9422], ["Cl", "18f", 0.0479, 0.2525, 0.1677], ["Cl", "18f", 0.0547, 0.2344, 0.3888]], "relaxed_in": "r²SCAN", "starting_structure": "a guess, made by putting other elements into another crystal's structure, and relaxing or resizing it with learned potentials"}, "values": {"filled_shells": {"Sc 3d": {"electrons_per_atom": 1.5, "centre_eV": null, "lower_mark_eV": null, "upper_mark_eV": -3.2}, "Ta 5d": {"electrons_per_atom": 3.5, "centre_eV": -3.38, "lower_mark_eV": -6.5, "upper_mark_eV": -1.2}, "Cl 3p": {"electrons_per_atom": 5.3, "centre_eV": -4.63, "lower_mark_eV": -6.4, "upper_mark_eV": -2.9}}, "shares_within_0.3_eV_of_the_valence_band_top_percent": {"Ta 5d": 60, "Cl 3p": 35, "the rest": 5}, "shares_within_0.3_eV_of_the_conduction_band_bottom_percent": {"Ta 5d": 62, "Cl 3p": 33, "the rest": 5}, "shares_of_the_highest_filled_state_percent": {"Ta 5d": 60, "Cl 3p": 35, "the rest": 5}, "shares_of_the_lowest_empty_state_percent": {"Ta 5d": 62, "Cl 3p": 33, "the rest": 5}}, "ground_state": {"method": "r²SCAN", "program": "our DFT code", "energy_above_hull_meV_per_atom": 0, "magnetic_order": "antiferromagnetic"}, "notes_on_the_results": {"notes": ["Part of Sc 3d lies far down, among the s bands, which pull its lower mark down to −12.8 eV, and can pull its centre too, which comes out at −4.86 eV, so neither is given as a value.", "The remaining notes are on the crystal's structure and ground state.", "Each spin is spread over several atoms or lies between them. The spin density's absolute value adds up to 1.15 μB per formula unit, and the moments within atomic spheres, without their signs, to 0.57. The state that counts as parallel spins has a net moment of 1.00 μB per formula unit.", "The ground state's band edges weren't searched for again with spin–orbit coupling, so its gap with that may be too wide.", "In r²SCAN, a gap as narrow as this crystal's is often half the real one, or less."]}, "run_times": {"this_property": ["Our DFT code, r²SCAN single point with density of states (50 atoms, 4×4×4 k-mesh, 8×8×8 k-mesh for the density of states, spin-polarised): 13 min on 16 vCPUs (Intel Xeon)."]}}